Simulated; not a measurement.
{"series": "Pairs of an interstitial H with a defect between the sites in 4H-SiC, at the charge 0", "what_changes": "the partner", "about": "These values are gathered from the members' own records, and the series may have further members that aren't given here. A pair of members is compared in the methods that have both. The methods disagree on it if two put it in opposite orders, each by more than any stated margin, and it's otherwise too close to tell if one is within that margin. Signs are counted likewise. A percentage is null where the mean size is within the margin. Agreement between methods doesn't show that they're right.", "quantities": [{"quantity": "the relaxation volume, in Å³", "methods_and_checks": ["Plane-wave PAW DFT, from supercells' stresses, with each method on its own lattice. Against measurements, and as a share of their mean size, HSE06 missed the volumes of 12 dopants in Si, Ge, GaAs and diamond by 20% on average, the pressure shifts of 16 levels in Si, Ge, GaAs and InP by 19%, and the traceless dipoles of 6 defects in Si and diamond by 26%, with every clear sign right. Most of those levels' shifts are largely the band's own. No other host was checked, and so no oxide or nitride."], "members": [{"member": "an interstitial C", "HSE06": 14.3, "DD-r²SCAN": 14.5, "r²SCAN": 14.7}, {"member": "an interstitial H", "HSE06": 4.4, "DD-r²SCAN": 4.5, "r²SCAN": 4.6}, {"member": "an interstitial N", "HSE06": 12.5, "DD-r²SCAN": 12.6, "r²SCAN": 12.8}], "agreement": {"margin": 0.7, "all methods": {"on_each_member's_sign": {"agree": 3, "disagree": 0}, "on_each_pair's_order": {"agree": 3, "disagree": 0}}, "DD-r²SCAN against HSE06": {"on_each_member's_sign": {"agree": 3, "disagree": 0}, "on_each_pair's_order": {"agree": 3, "disagree": 0}, "mean_difference": 0.133, "mean_absolute_difference_as_percent_of_the_mean_size": 1.3, "mean_absolute_difference_in_changes_between_members_as_percent_of_their_mean_size": 1.0}, "r²SCAN against HSE06": {"on_each_member's_sign": {"agree": 3, "disagree": 0}, "on_each_pair's_order": {"agree": 3, "disagree": 0}, "mean_difference": 0.3, "mean_absolute_difference_as_percent_of_the_mean_size": 2.9, "mean_absolute_difference_in_changes_between_members_as_percent_of_their_mean_size": 2.0}}}]}